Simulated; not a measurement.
{"property": "how strain changes a point defect's energies", "host": "rutile SnO2", "formula": "SnO2", "defect": "Ga on a site of Sn paired with a vacancy of O", "symbol": "Ga_Sn–v_O", "method": "Plane-wave PAW DFT, in a supercell of 120 sites with one k-point away from Γ, Gaussian smearing of 0.01 eV and no symmetry, at 0 K and without vibrations, dispersion or spin–orbit coupling. Each charge starts from its own lowest site, structure and spin, which a search of many sites, rebonded shapes and random moves had found in r²SCAN and HSE06, without strain and with an older build. HSE06 relaxed the atoms to 0.005 eV/Å without strain, and to 0.01 at each strain of the series. DD-r²SCAN, r²SCAN and HSEsol each moved the atoms again, without strain. Each method has its own lattice and elastic constants, and its cutoff's middle is 510 eV in HSE06, 570 eV in DD-r²SCAN, 570 eV in r²SCAN and 570 eV in HSEsol. DD-r²SCAN is a dielectric-dependent global hybrid on r²SCAN, whose 24.3% of exact exchange is the inverse of r²SCAN's optical permittivity. G₀W₀ gives only the slope of the host's gap, on r²SCAN's orbitals and lattice and among 4×4×4 k-points, and warned that its gap or screening isn't converged. Each relaxed cell was searched for lower electronic states, with an open shell's net spin held. A strained one starts from the unstrained structure and magnetic order, so another form may come lower under strain. Dipoles come from the stress less the perfect supercell's, averaged over the defect's own symmetry. Charged formation energies have Kumagai and Oba's correction, with r²SCAN's static permittivity and its slope in the strain. Their dipoles take the band edge's own slope, in place of the program's estimated offset.", "known_error": "Against measurements, and as a share of their mean size, HSE06 missed the volumes of 12 dopants in Si, Ge, GaAs and diamond by 20% on average, the pressure shifts of 16 levels in Si, Ge, GaAs and InP by 19%, and the traceless dipoles of 6 defects in Si and diamond by 26%, with every clear sign right. Most of those levels' shifts are largely the band's own. No other host was checked, and so no oxide or nitride.", "definitions": "Strain and stress are positive in tension. The conventional cell's a lies along x and its b in the plane of x and y, and tensors are listed as xx, yy, zz, yz, xz and xy. The elastic dipole is minus the formation energy's slope in the strain, with the atoms' chemical potentials fixed. The relaxation volume is that energy's slope in the pressure, where 1 Å³ is 6.24 meV/GPa. It's the crystal's change of volume at a fixed number of sites. An atom's listed neighbours are only its nearest, and may leave out bonds that are over about a tenth longer. So these volumes and the series leave out the new site that a vacancy's atom may take elsewhere, which its formation volume and enthalpy would include. A charged defect's values depend on where its electrons go, and have the Fermi level tied to the valence band's top unless they name the conduction band. Where a strain splits either edge, dipoles and slopes take its mean, while the series takes the highest valence state and the lowest conduction one. Under biaxial strain the crystal is a film on the named plane with a free face, and under uniaxial stress a bar along the named direction with free sides, both by linear elasticity. Slopes are for the printed orientation under each equivalent plane or direction. The series takes at each sign the one that lowers the energy most, as if the defect could turn. Each charge is oriented and turned by itself, so the difference of two charges' printed slopes needn't be a level's. The values hold only for the printed form and its copies under the host's symmetry. Any form on an unlike site or along an unlike bond wasn't strained, though it can lie close in energy and have slopes of the other sign.", "notes": ["All the methods share a supercell and k-point that needn't have the host's symmetry. Where an unpaired electron has nearly equal orbitals to choose from, that can pick one or turn the dipole.", "r²SCAN has no value for the charge +2, since a carrier spread over the supercell."], "host_crystal": {"space_group": "P4_2/mnm", "a_b_c_Å": {"HSE06": [4.755, 4.755, 3.188], "DD-r²SCAN": [4.721, 4.721, 3.172], "r²SCAN": [4.76, 4.76, 3.201], "HSEsol": [4.718, 4.718, 3.172]}, "volume_per_atom_Å3": {"HSE06": 12.01, "DD-r²SCAN": 11.78, "r²SCAN": 12.08, "HSEsol": 11.77}, "bulk_modulus_GPa": {"HSE06": 206, "DD-r²SCAN": 227, "r²SCAN": 203, "HSEsol": 220}, "elastic_constants_in_HSE06_GPa": {"C11": 259, "C12": 173, "C13": 155, "C33": 454, "C44": 101, "C66": 206}, "band_gap_eV": {"HSE06": 2.94, "DD-r²SCAN": 4.32, "r²SCAN": 1.78, "HSEsol": 3.08}, "gap_under_pressure_meV_per_GPa": {"HSE06": 55.0, "DD-r²SCAN": 53.7, "r²SCAN": 53.5, "HSEsol": 53.4, "G₀W₀": 69.0}, "dipole_to_add_per_unit_charge_for_the_conduction_band_in_HSE06_eV": [10.5, 10.5, 15.2, 0.0, 0.0, 0.0]}, "states": [{"charge": 2, "net_spin_μB": 1, "structure_in_HSE06": {"point_group_within_0.04_Å": "1", "in_words": "One Ga has 4 O at 1.84 to 1.96 Å and 1 O at 2.17 Å, and lies 0.41 Å from a site of Sn, which in the perfect crystal has 6 neighbours at a mean 2.06 Å. A site of O, which in the perfect crystal has 3 neighbours at a mean 2.06 Å, is empty, with 2 Sn at 2.30 to 2.32 Å and 1 Ga at 2.39 Å from its middle. The largest moments, in μB, are 0.85 on O.", "nearest_atoms_Å": ["Ga 0.60 -0.60 0.84", "O 1.30 -1.30 2.40", "O 1.20 -1.20 -0.83", "O -1.04 -1.66 0.75", "O 1.63 1.07 0.75", "O -0.56 0.57 2.26", "Sn 0.48 -0.48 -2.56", "Sn -2.23 2.24 -0.84"]}, "Bader_charges_and_volumes_in_HSE06": "Ga +2.02 e and 8.6 Å³; the perfect host's O -1.32 e and 13.1 Å³; the perfect host's Sn +2.64 e and 9.8 Å³", "elastic_dipole_eV": {"HSE06": [-2.7, -2.4, -0.7, 0.0, 0.0, -15.4], "DD-r²SCAN": [-3.3, -3.1, -0.8, 0.1, -0.1, -16.2], "HSEsol": [-3.5, -3.2, -1.2, 0.0, 0.1, -15.1]}, "relaxation_volume_Å3": {"HSE06": -1.8, "DD-r²SCAN": -2.0, "HSEsol": -2.2}, "relaxation_volume_with_the_Fermi_level_at_the_conduction_band_Å3": {"HSE06": 15.9, "DD-r²SCAN": 15.3, "HSEsol": 14.9}, "slopes_of_the_formation_energy": {"meV_per_%_of_biaxial_strain": {"(0 0 1)": {"HSE06": 47, "DD-r²SCAN": 58, "HSEsol": 60}}, "meV_per_%_of_strain_under_uniaxial_stress": {"[1 0 0]": {"HSE06": 12, "DD-r²SCAN": 14, "HSEsol": 14}, "[0 1 0]": {"HSE06": 7, "DD-r²SCAN": 9, "HSEsol": 9}}}}, {"charge": 1, "net_spin_μB": 0, "structure_in_HSE06": {"point_group_within_0.1_Å": "mm2", "in_words": "One Ga has 5 O at 1.84 to 1.98 Å, and lies 0.32 Å from a site of Sn, which in the perfect crystal has 6 neighbours at a mean 2.06 Å. A site of O, which in the perfect crystal has 3 neighbours at a mean 2.06 Å, is empty, with 2 Sn at 2.28 Å and 1 Ga at 2.38 Å from its middle.", "nearest_atoms_Å": ["Ga -0.84 -0.84 0.00", "O -2.15 -2.12 0.00", "O -1.47 0.31 1.49", "O 0.32 -1.46 -1.49", "O 0.32 -1.46 1.49", "O -1.47 0.31 -1.49", "Sn 1.89 1.88 -1.74", "Sn 1.89 1.88 1.75"]}, "Bader_charges_and_volumes_in_HSE06": "Ga +2.02 e and 8.7 Å³", "elastic_dipole_eV": {"HSE06": [-4.7, -4.7, -3.0, 0.0, 0.0, 11.4], "DD-r²SCAN": [-5.5, -5.5, -3.6, 0.0, 0.0, 11.4], "r²SCAN": [-5.3, -5.3, -3.5, 0.0, 0.0, 10.5], "HSEsol": [-5.4, -5.4, -3.5, 0.0, 0.0, 11.3]}, "relaxation_volume_Å3": {"HSE06": -3.4, "DD-r²SCAN": -3.6, "r²SCAN": -3.9, "HSEsol": -3.7}, "relaxation_volume_with_the_Fermi_level_at_the_conduction_band_Å3": {"HSE06": 5.4, "DD-r²SCAN": 5.0, "r²SCAN": 4.7, "HSEsol": 4.9}, "slopes_of_the_formation_energy": {"meV_per_%_of_biaxial_strain": {"(0 0 1)": {"HSE06": 74, "DD-r²SCAN": 86, "r²SCAN": 81, "HSEsol": 83}}, "meV_per_%_of_strain_under_uniaxial_stress": {"[1 0 0], [0 1 0]": {"HSE06": 15, "DD-r²SCAN": 17, "r²SCAN": 16, "HSEsol": 17}}}}], "levels": [{"transition": "(+2/+1)", "notes": ["These charges' lowest forms are different centres, on unlike sites, along unlike axes or with their parts exchanged. So this level and its shifts hold only if the defect can move from one to the other."], "above_the_valence_band_eV": {"HSE06": 0.11, "DD-r²SCAN": 0.72, "HSEsol": 0.01}, "growth_of_its_distance_from_the_valence_band_meV_per_GPa": {"HSE06": -11, "DD-r²SCAN": -11, "HSEsol": -9}, "growth_of_its_distance_from_the_conduction_band_meV_per_GPa": {"HSE06": 66, "DD-r²SCAN": 64, "HSEsol": 63}}], "agreement_of_the_methods": "Each of the defect's volumes and slopes has 3 to 4 methods. Of the 11 that aren't close to zero, they agree on every sign, and their range is a median 13% of the largest size. They agree on the order of the charges' volumes.", "series_in_HSE06": {"hydrostatic_pressure": {"volume_change_%": [-1.5, 0.0, 1.5], "pressure_GPa": [3.22, 0.0, -2.96], "band_gap_eV": [3.117, 2.944, 2.778], "charge_+2": {"change_in_formation_energy_meV": [-42, 0, 23], "the_same_at_the_conduction_band_meV": [304, 0, -309], "mean_distance_from_Ga_to_its_4_nearest_O_Å": [1.9, 1.91, 1.92], "mean_distance_from_an_empty_site_of_O_to_its_neighbours_Å": [2.316, 2.337, 2.357]}, "charge_+1": {"change_in_formation_energy_meV": [-75, 0, 58], "the_same_at_the_conduction_band_meV": [98, 0, -109], "mean_distance_from_Ga_to_its_5_nearest_O_Å": [1.942, 1.952, 1.962], "mean_distance_from_an_empty_site_of_O_to_its_neighbours_Å": [2.293, 2.313, 2.333]}, "(+2/+1)_between_different_centres_above_the_valence_band_eV": [0.073, 0.106, 0.14]}, "biaxial_strain_on_(0 0 1)": {"strain_%": [-2.0, -1.0, 0.0, 1.0, 2.0], "stress_GPa": [-6.99, -3.38, 0.0, 3.14, 6.02], "volume_change_per_unit_strain": 1.32, "band_gap_eV": [3.184, 3.058, 2.944, 2.844, 2.76], "rise_of_the_valence_top_beyond_its_mean_slope_meV": [-8, -2, 0, -2, -9], "charge_+2": {"change_in_formation_energy_meV": [-152, -60, 0, 26, 19], "the_same_at_the_conduction_band_meV": [327, 168, 0, -174, -350], "mean_distance_from_Ga_to_its_4_nearest_O_Å": [1.89, 1.9, 1.91, 1.921, 1.933], "mean_distance_from_an_empty_site_of_O_to_its_neighbours_Å": [2.303, 2.32, 2.337, 2.353, 2.37]}, "charge_+1": {"change_in_formation_energy_meV": [-201, -87, 0, 61, 95], "the_same_at_the_conduction_band_meV": [39, 27, 0, -40, -89], "mean_distance_from_Ga_to_its_5_nearest_O_Å": [1.942, 1.947, 1.952, 1.956, 1.96], "mean_distance_from_an_empty_site_of_O_to_its_neighbours_Å": [2.281, 2.297, 2.313, 2.329, 2.343]}, "(+2/+1)_between_different_centres_above_the_valence_band_eV": [0.058, 0.079, 0.106, 0.14, 0.182]}, "uniaxial_stress_along_[1 0 0]_unless_another_is_named": {"strain_%": [-1.0, 0.0, 1.0], "stress_GPa": [-1.34, 0.0, 1.36], "volume_change_per_unit_strain": 0.27, "band_gap_eV": [2.968, 2.944, 2.923], "charge_+2": {"direction": ["[1 0 0]", null, "[0 1 0]"], "change_in_formation_energy_meV": [-20, 0, -1], "the_same_at_the_conduction_band_meV": [28, 0, -44], "mean_distance_from_Ga_to_its_4_nearest_O_Å": [1.908, 1.91, 1.912], "mean_distance_from_an_empty_site_of_O_to_its_neighbours_Å": [2.334, 2.337, 2.341]}, "charge_+1": {"change_in_formation_energy_meV": [-19, 0, 10], "the_same_at_the_conduction_band_meV": [5, 0, -12], "mean_distance_from_Ga_to_its_5_nearest_O_Å": [1.951, 1.952, 1.953], "mean_distance_from_an_empty_site_of_O_to_its_neighbours_Å": [2.31, 2.313, 2.317]}, "(+2/+1)_between_different_centres_above_the_valence_band_eV": [0.107, 0.106, 0.117]}}, "run_times": ["HSE06 relaxation and search for lower states of the perfect supercell, in the DFT code (120 atoms): 27 s on one H200.", "HSE06 relaxation and search for lower states, in the DFT code, 2 runs (119 atoms): 27 to 29 s each on one H100.", "HSE06 relaxations and searches for lower states under strain of the perfect supercell, in the DFT code, 3 runs (120 atoms): 38 to 43 s each on one H200.", "HSE06 relaxations and searches for lower states under strain of the perfect supercell, in the DFT code (120 atoms): 67 s on one H100.", "HSE06 relaxations and searches for lower states under strain, in the DFT code, 2 runs (119 atoms): 137 to 175 s each on one H100.", "DD-r²SCAN relaxation and search for lower states of the perfect supercell, in the DFT code (120 atoms): 31 s on one H200.", "DD-r²SCAN relaxation and search for lower states, in the DFT code, 2 runs (119 atoms): 31 to 34 s each on one H100.", "r²SCAN relaxation and search for lower states of the perfect supercell, in the DFT code (120 atoms): 69 s on 8 vCPUs (AMD EPYC).", "r²SCAN relaxation and search for lower states, in the DFT code, 2 runs (119 atoms): 186 to 272 s each on 8 vCPUs (AMD EPYC, Intel Xeon).", "HSEsol relaxation and search for lower states of the perfect supercell, in the DFT code (120 atoms): 30 s on one H200.", "HSEsol relaxation and search for lower states, in the DFT code, 2 runs (119 atoms): 42 to 48 s each on one H100."]}